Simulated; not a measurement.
{"property": "segregation of a dopant, solute or vacancy to a planar fault", "host": "C", "host_structure": "diamond-cubic", "fault": "coherent twin boundary on (1 1 1)", "guest": "Se on a site of C, neutral", "series": ["Guests on sites of C at the coherent twin boundary on (1 1 1) in diamond-cubic C"], "definition": "A segregation energy is that of the cell with the guest at a site, less that with it at the reference, 9.0 Å from the fault's middle. A negative one means that the fault binds the guest. The record is for this charge alone, which needn't be the stable one.", "method": "r²SCAN, with plane waves and PAW, in a fixed periodic cell of 432 sites, in which the faults lie 19 Å apart and the guest 8.7 Å from its images. The learned potential PET-MAD, which knows no charge, relaxed 24 starts, with the guest or its neighbours pushed off each site. r²SCAN relaxed every atom, from each ideal site, and from six pushes of the guest or a neighbour, shaken and without symmetry. The plane waves faded out smoothly about a cutoff of 450 eV, with Gaussian smearing of 0.01 eV, and energies are taken to zero width. The k-mesh was 3×3×1, shifted off Γ. The DFT code's search for lower electronic states ran on each final structure, and included magnetic ones. HSE06 and PBEsol repeated the main sites as single points on r²SCAN's structures, at 390 and 390 eV. The structures were scaled by 0.998 for PBEsol, which brings the pure host to that functional's own volume. There is no spin–orbit coupling, and no vibration or temperature. Neighbours are listed out to 1.88 Å, or to 1.22 times the nearest one's distance if that is more.", "known_errors": "No segregation energy has been checked against a measurement. Wider or longer cells moved ten guests' energies by 0.003 eV (3%) on average, and at most by 0.019. A search with about three times the starts, and harder shakes, changed one of 32 cases drawn at random by over 0.01 eV: an interstitial H, by 0.08. None of those guests had a lone pair.", "doubts": ["Some of these results are doubtful; see the notes after them."], "sites": [{"height_ang": -0.78, "r2SCAN": {"without_the_guest": {"stacking": "hexagonal", "neighbours_ang": "3 C at 1.543, 1 C at 1.565", "bader_charge_e": -0.01}, "neighbours_ang": "1 C at 1.798, 2 C at 1.808, 1 C at 1.962", "move_off_the_site_ang": 0.34, "bader_charge_e": 0.98, "gap_on_a_mesh_that_misses_the_band_edges_eV": 1.38}}, {"height_ang": -1.3, "r2SCAN": {"without_the_guest": {"stacking": "cubic", "neighbours_ang": "4 C at 1.542", "bader_charge_e": 0.01}, "neighbours_ang": "3 C at 1.796, 1 C at 2.093", "move_off_the_site_ang": 0.08, "bader_charge_e": 0.98, "gap_on_a_mesh_that_misses_the_band_edges_eV": 1.24}}, {"height_ang": -2.84, "r2SCAN": {"without_the_guest": {"stacking": "cubic", "neighbours_ang": "4 C at 1.541", "bader_charge_e": 0.0}, "neighbours_ang": "1 C at 1.810, 2 C at 1.816, 1 C at 1.860", "move_off_the_site_ang": 0.22, "bader_charge_e": 1.04, "gap_on_a_mesh_that_misses_the_band_edges_eV": 1.04}}, {"height_ang": -3.35, "r2SCAN": {"without_the_guest": {"stacking": "cubic", "neighbours_ang": "4 C at 1.542", "bader_charge_e": 0.0}, "neighbours_ang": "2 C at 1.818, 2 C at 1.845", "move_off_the_site_ang": 0.22, "bader_charge_e": 1.03, "gap_on_a_mesh_that_misses_the_band_edges_eV": 1.1}}, {"height_ang": -7.46, "r2SCAN": {"without_the_guest": {"stacking": "cubic", "neighbours_ang": "4 C at 1.541", "bader_charge_e": 0.0}, "neighbours_ang": "2 C at 1.817, 2 C at 1.845", "move_off_the_site_ang": 0.22, "bader_charge_e": 1.03, "gap_on_a_mesh_that_misses_the_band_edges_eV": 1.06}}, {"height_ang": -9.01, "role": "the reference", "stands_at_eV": 0.0, "r2SCAN": {"without_the_guest": {"stacking": "cubic", "neighbours_ang": "4 C at 1.541", "bader_charge_e": 0.0}, "neighbours_ang": "2 C at 1.817, 2 C at 1.845", "move_off_the_site_ang": 0.22, "bader_charge_e": 1.03, "gap_on_a_mesh_that_misses_the_band_edges_eV": 1.06}}], "change_in_the_fault's_energy_for_each_percent_of_those_sites_mJ_per_m2": {"about": "It's an estimate for dilute guests spread at random, with no segregation. One part sums the energies on the 8 atomic planes of C nearest the fault, and is uncertain by about 1.2, from the reference alone. The other is from the fault's own stress, as each per cent changes the lattice by +0.763%, taken as alike along all axes.", "r2SCAN": -6.8, "its_parts": {"from_the_lattice": 23.5}}, "relaxation_volume_at_the_reference_from_the_cell's_pressure_r2SCAN_ang3": 12.9, "clean_fault_r2SCAN": {"energy_mJ_per_m2": 122, "expansion_along_the_normal_ang": 0.028, "volume_for_each_site_ang3": 5.65}, "perfect_crystal_r2SCAN": {"space_group": "Fd-3m (227)", "unstrained_cell_to_which_the_indices_refer": {"a_ang": 3.56, "b_ang": 3.56, "c_ang": 3.56, "alpha": 90.0, "beta": 90.0, "gamma": 90.0}, "bulk_modulus_at_fixed_shape_and_sites_GPa": 452, "unstrained_gap_eV": 4.36}, "structures_r2SCAN": {"about": "The atoms are those nearest the guest, in Å from it, with z along the fault's normal.", "cell_ang": [[7.551, -4.36, 0.0], [0.0, 8.72, 0.0], [0.0, 0.0, 37.051]], "at_a_height_of_-0.78_ang": ["Se 0.000 0.000 0.000", "C -0.364 0.210 1.748", "C -0.309 -1.586 -0.810", "C 1.219 1.060 -0.810", "C -1.589 0.918 -0.693", "C 2.324 0.192 -0.182", "C 0.996 -2.109 -0.182", "C -0.304 -1.303 2.022", "C 0.976 0.915 2.022", "C 1.046 2.392 -0.168", "C -1.548 -2.102 -0.168", "C 2.225 0.168 1.408", "C 0.967 -2.011 1.408", "C -0.265 -1.369 -2.275", "C 1.053 0.914 -2.275", "C 2.254 -1.301 -0.687", "C -1.595 0.921 2.051", "C -2.782 0.158 -0.143", "C -1.528 2.330 -0.143", "C -1.509 0.871 -2.222"], "at_the_reference": ["Se 0.000 0.000 0.000", "C -0.129 -1.677 -0.688", "C -1.517 0.727 -0.688", "C -0.295 -0.170 1.812", "C 1.392 0.804 -0.907", "C 1.175 2.134 -0.197", "C 2.435 -0.049 -0.197", "C 1.050 -0.853 2.039", "C -0.214 1.336 2.039", "C 1.131 -2.296 -0.126", "C -1.423 2.127 -0.126", "C -1.411 -2.287 -0.118", "C -2.686 -0.079 -0.118", "C 1.076 2.038 1.404", "C 2.303 -0.088 1.404", "C -0.116 -1.538 -2.218", "C -1.390 0.668 -2.218", "C 1.211 0.699 -2.321", "C -1.512 -0.873 2.074"]}, "notes_on_the_results": {"doubts": ["The lowest form found isn't the same at every site, so a lower one may have been missed at some."]}, "run_times": ["r²SCAN relaxation of the perfect crystal, in the DFT code (2 atoms): 6 s on 8 vCPUs (AMD EPYC).", "r²SCAN relaxation of a fault, with single points of it and of the perfect crystal, in the DFT code (36 atoms): 49 s on 16 vCPUs (AMD EPYC).", "a search of a guest's sites and forms on the learned potential PET-MAD (432 atoms): 581 s on 32 vCPUs (AMD EPYC).", "r²SCAN runs of the wide cell without a guest, in the DFT code, 2 runs (432 atoms): 43 to 302 s each on 16 vCPUs (AMD EPYC, AMD EPYC 9755).", "r²SCAN relaxation and single point of a guest at one site, in the DFT code, 42 runs (432 atoms): 818 to 5,877 s each on 16 vCPUs (AMD EPYC, AMD EPYC 9755, Intel Xeon).", "HSE06 single points on r²SCAN's structures, in the DFT code (432 atoms): 124 s on one H100.", "PBEsol search for the perfect crystal's volume, in the DFT code (2 atoms): 3 s on 8 vCPUs (AMD EPYC).", "PBEsol single points on r²SCAN's structures, in the DFT code, 3 runs (432 atoms): 249 to 967 s each on 16 vCPUs (AMD EPYC, Intel Xeon, Intel Xeon 6975P-C)."]}